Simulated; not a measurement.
{"material": "F-43m CdTe(100) on P2₁2₁2₁ Tl₂S₅(001)", "family": "junctions of semiconductors and insulators", "design": {"substrate": "Tl2S5", "film": "CdTe", "fit": 1}, "method": "Our DFT code. r²SCAN+rVV10 with PAW at 480 eV and a dipole correction, on two stoichiometric slabs that meet at one interface, in vacuum. A metal's slab is about 12 Å thick, and another's about 18 to 22 Å, or less in the densest crystals. The learned potential PET-MAD, with D3, thins the strained film, relaxes each slab's far face, and searches the placings of a few stored endings. It moves a magnetic metal, and some other magnets, only as a whole, and those thin as a usual metal does. For up to three pairs of endings, DFT then relaxes up to 6 Å on each side of the interface, with the rest of the film rigid, and the same atoms of each slab alone. The values are those of the pair with the highest work of separation less the cost of its two cuts, which is the potential's less what the bare slabs gain in DFT. Band edges are the unstrained bulk crystals' in HSE06, plus spin–orbit shifts from r²SCAN in VASP where an element is as heavy as Cu (in a magnet, only with Se, Br, Te or I). They are lined up by the atoms' potentials in each slab's middle, and followed to the interface along any field there. Where a metal's carriers enter r²SCAN's own bands, they are read just behind the relaxed atoms. The crystals were relaxed once beforehand in VASP's r²SCAN+rVV10, and PET-MAD ranked their faces.", "check_against_measurements": {"summary": "The valence offsets were compared with published measurements on 103 pairs, whatever face was measured, and the conduction offsets on 40, many of them derived from measured gaps. They were 0.91 and 0.93 eV off (root mean square). Half of the valence offsets were within 0.38 eV, but 19 missed by over 1 eV, and the worst by 3.9 eV. Sorted afterwards, those with a face that is said to be made neutral by a partly filled plane, or with a warning of a field, did no better than predicting no change, and those with a gap of over 6 eV were about 1.2 eV off. The work and the dipole are unchecked. About a fifth of the library was added after this comparison: most of its magnets, ordered alloys and semimetals, every crystal of over 24 atoms, and those with Pr, Nd or a noble gas.", "properties": {"valence offset": {"bar": "missed, with a mean error in a change of 0.92 eV, against a bar of 0.35 and 1.76 for predicting no change", "least_change_taken_as_resolved": "0.95 eV"}, "conduction offset": {"bar": "missed, with a mean error in a change of 0.70 eV, against a bar of 0.35 and 1.42 for predicting no change", "least_change_taken_as_resolved": "0.95 eV"}}}, "known_limit": "Our DFT code often warns that a k-mesh, which is shifted off Γ, lacks the crystal's symmetry. For 107 bulk crystals with that warning, the HSE06 gaps were within 0.1 eV of VASP's. Its effect on the slabs is untested.", "no_result": "The band edges of bulk Tl₂S₅ couldn't be calculated, so no DFT was run on the interface. The electrons did not reach self-consistency.", "run_times": ["structure search with the learned potential PET-MAD and D3 (70 atoms): 168 s on 16 vCPUs (AMD EPYC).", "r²SCAN+rVV10 potentials and edges of a bulk crystal in our DFT code, 2 runs (2 to 28 atoms): 4 to 10 s each on 16 vCPUs (AMD EPYC).", "HSE06 band edges of a bulk crystal in our DFT code (28 atoms): 12 s on 60 vCPUs (AMD EPYC).", "HSE06 band edges of a bulk crystal in our DFT code (2 atoms): 9 s on 16 vCPUs (AMD EPYC)."]}